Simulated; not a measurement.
{"property": "local vibrational modes of a defect", "host": "4H-SiC", "formula": "SiC", "defect": "a vacancy of C paired with an interstitial H", "symbol": "v_C–H_i", "charge": "+1", "space_group_of_the_host": "P6_3mc", "series": ["Local modes of an interstitial H paired with another defect, in 4H-SiC", "Local modes of v_C–H_i in 4H-SiC, by charge", "Local modes of v_C–H_i(+1) across hosts"], "method": "Every value is calculated by DFT, and not measured, in the plane-wave PAW program VASP 6.6.1, and is in the meta-GGA r²SCAN unless it's under another method's name. The cell has 160 sites, on the lattice of r²SCAN in our DFT code, with one mean-value k-point, a cutoff of 500 eV and the PAW files C_GW_new, H_GW and Si. Its charge has a uniform background, and its forces no correction for that. Each run began with a rough one in PBEsol, from neutral atoms, whose mismatch in charge can set off a BRMIX warning there. The form and spin that it starts from were the lowest at this charge in HSE06, in a search of many sites, shapes and spins in our DFT code, on an earlier build, in which this charge is stable for some Fermi levels. That leaves out states whose carrier spreads into the host's bands. Such a search misses a lower form in about 4% of cases. r²SCAN relaxed that start, and moved the light atom (H#1) by ±0.02 Å along three axes. The other force constants began as the perfect supercell's in r²SCAN, with guessed springs for new bonds. Those that a local mode needs were then calculated, by further moves along it, until at least 95% of it lay along calculated moves. That analysis is by our own code. To compare methods, the GGAs PBEsol and RPBE were each set to relax the defect in that cell, and to move it there along the highest of those modes, up to three (only the highest of a degenerate set), allowing for a small change in their shape. All keep that one lattice. Each method's own would change its values. A stretch's anharmonic levels solve Schrödinger's equation on r²SCAN's curve along that mode alone. That leaves out its coupling to bends, rotation and the neighbours' own motion, which matters most for H between two atoms or in a strong hydrogen bond. There is no dispersion term, spin–orbit coupling, temperature or zero-point expansion of the lattice.", "lab_check": "For modes of H, r²SCAN passed a check against 43 measured lines, mostly stretches, in Si, Ge, III–V and II–VI compounds and oxides. Taking the anharmonic fundamental where one is given, it was 3.3% off on average and 12% at worst, and its changes between defects in one host were 15% off, with the right sign in all 61 that were over 3%. Ten of those stretches have only a harmonic value, which was 5% too high on average. With the same anharmonic shifts, HSE06 was about 4% off (mostly too high), PBEsol 6% (mostly too low) and RPBE 3%. Over both H and heavier atoms, 45 isotope shifts were 4.6% off. Most of the measured lines were read in abstracts, reviews and tables, and no mode in a gap of the host's bands was among them.", "known_error": "Most defects' modes in such crystals differ by under 3% between this cell and a smaller one. But among those for which the smaller was given up, as here, they differed by up to 15%, and no cell larger than this one was tried. Harder PAW files at 950 eV changed 115 defects' modes by 0.5% on average and 7% at most. Moving every atom changed three defects' by at most 0.2%. A mode near a band's edge can count as local in one cell and not in another, and one can be missed if it's weakly localised, above all in a gap, or if it lies mostly on a displaced neighbour. Under 1,000 cm⁻¹ HSE06's values, which come from its forces, are now and then rough. ", "definitions": "A local mode here lies outside the perfect crystal's phonon bands (over 1% above their top, or in a gap and 2.5% clear of them), and has at least 30% of its kinetic energy on the light atoms and their neighbours. The defect's other atoms may have modes of their own, which are given apart, and only where they were calculated and lie over 2% above the bands. The point group is that of the atoms within about 3 Å of the defect, to 0.05 Å. Modes that it makes degenerate are given as one, at their mean, since the cell's shape and its k-points can split them, and can lower the point group too. Wavenumbers are harmonic unless they're called anharmonic, and are for each element's commonest isotope. Whether a mode shows in infrared absorption or Raman scattering isn't calculated. A light atom's force constants and own wavenumbers are with every other atom held, along its three principal axes, and aren't lines of a spectrum. Its quartiles are those of the wavenumbers among which its kinetic energy along that axis is shared once all atoms move. Inside the host's bands these are rough, since they rest mostly on the perfect crystal's force constants, and are no sharp lines. A small v is a vacancy.", "notes": ["A smaller cell, of 96 sites, was tried first and given up. A light atom's bond came out 4.2% off the search's.", "In a cell of 96 sites with one k-point the highest compared wavenumber moved by -8%, so the methods aren't compared there, and HSE06 wasn't run.", "Its values may then still depend on the cell's size and the k-points."], "structure_in_r²SCAN": {"shape": "One H lies between the sites, with 2 Si at 1.57 to 1.74 Å. A 4-fold site of C is empty, 1.01 Å from the H.", "point_group": "Cs", "atoms_Å": {"H#1": "0.000 0.000 0.000", "Si#2": "0.542 -0.306 -1.441", "Si#3": "-1.003 0.584 1.295"}, "largest_force_left_eV/Å": 0.006}, "electrons_in_r²SCAN": {"net_spin_μB": 0, "least_gap_within_one_spin_at_the_k_point_eV": 1.79, "energies_of_other_net_spins_above_it_unrelaxed_eV": {"2 μB": 1.53}}, "top_of_the_host's_phonon_bands_in_r²SCAN": "956 cm⁻¹, from the force constants of a perfect cell of 160 sites. Those lack the long-range field of the longest longitudinal optical waves, which may lie higher, or in a gap. Without that field a gap among the optical bands can also close, and a mode in it then isn't listed.", "local_modes": [{"r²SCAN_wavenumber_cm⁻¹": 1622, "degeneracy": 1, "lies": "70% above the host's phonon bands", "motion": "It mainly stretches Si#2–H#1.", "shares_of_its_kinetic_energy": {"H#1": 0.95}, "moves_for_a_longest_of_1": {"H#1": "-0.23 0.14 0.96"}, "changes_of_bonds_with_those_moves": {"H#1–Si#2": 1.01, "H#1–Si#3": -0.9}, "direction_of_H#1's_move": "16° from the c axis", "isotopes_in_r²SCAN": [{"change": "D in place of H at H#1", "wavenumber_cm⁻¹": 1178, "shift_cm⁻¹": -443.9, "ratio_of_H's_to_D's": 1.377}], "anharmonic_in_r²SCAN": {"fundamental_cm⁻¹": "not given, as the stretch pulls on the neighbours too hard for one coordinate to describe it, which makes its harmonic value rough too", "change_in_Si#2–H#1_in_Å_and_energy_in_eV": ["-0.361 1.265", "-0.180 0.222", "0.000 0.000", "0.180 0.131", "0.361 0.480", "0.541 1.157"]}, "by_method_cm⁻¹": {"r²SCAN": 1622, "PBEsol": 1637, "RPBE": 1637}, "methods'_range_as_%_of_their_mean": 0.9}], "light_atoms_in_r²SCAN": [{"atom": "H#1", "neighbours_Å": {"Si#2": 1.569, "Si#3": 1.739}, "angle_between_them_°": 161, "principal_axes": [{"axis": "-0.22 0.13 0.97", "force_constant_eV/Å²": 9.35, "own_wavenumber_cm⁻¹": 1588, "quartiles_cm⁻¹": [1620, 1620, 1620]}, {"axis": "0.85 -0.46 0.26", "force_constant_eV/Å²": 2.98, "own_wavenumber_cm⁻¹": 897, "quartiles_cm⁻¹": [880, 960, 960]}, {"axis": "-0.48 -0.88 0.01", "force_constant_eV/Å²": 2.9, "own_wavenumber_cm⁻¹": 885, "quartiles_cm⁻¹": [800, 950, 950]}], "harmonic_zero_point_energy_saved_by_D_meV": 60}], "bonds_by_method_Å": {"H#1–Si#2": {"r²SCAN": 1.569, "PBEsol": 1.581, "RPBE": 1.573}}, "host_crystal": {"primitive_cell_Å": ["3.0779 0.0000 0.0000", "-1.5390 2.6655 0.0000", "0.0000 0.0000 10.0772"], "supercell_matrices": {"160 sites": [[0, 4, 0], [2, -1, -1], [-5, -2, 0]]}}, "run_times": ["r²SCAN relaxation, force constants and local modes, in VASP, in the small cell (96 atoms): 1,849 s on 16 vCPUs (AMD EPYC).", "r²SCAN relaxation, force constants and local modes, in VASP, in the main cell (160 atoms): 4,054 s on 16 vCPUs (AMD EPYC).", "r²SCAN relaxation and displacements, in VASP, in the small cell (96 atoms): 919 s on 16 vCPUs (AMD EPYC).", "PBEsol relaxation and displacements, in VASP, in the main cell (160 atoms): 404 s on 16 vCPUs (Intel Xeon).", "RPBE relaxation and displacements, in VASP, in the main cell (160 atoms): 593 s on 16 vCPUs (AMD EPYC).", "r²SCAN single point at another spin, in VASP, in the main cell (160 atoms): 348 s on 16 vCPUs (AMD EPYC)."]}